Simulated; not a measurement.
{"formula": "RbKPoSe4", "space_group": "Cm", "property": "effective masses", "method": {"name": "r²SCAN+rVV10 without spin–orbit coupling or phonons, as the bare bands' conductivity masses, averaged over each edge's carriers at 300 K", "program": "The DFT code and BoltzTraP2 26.3.1", "known_error": "In our tests against HSE06 with spin–orbit coupling, r²SCAN's mean masses were 8% off for the electrons of 12 semiconductors and 13% off for the holes of nine, which were mostly too light."}, "notes": ["A carrier's mass is the harmonic mean over directions.", "The distance to the next band is the least at one k-point, among the states within 0.1 eV of the edge.", "Spin–orbit coupling on its heavy atoms can change the masses markedly.", "Coordinates of k are in the reciprocal axes of the conventional cell.", "The remaining notes are on the crystal's structure and ground state.", "Nearly all the compounds of Po from which the hull is built are copies of like elements' compounds, so a missing competing phase is likelier than usual."], "caution": "The crystal's structure or ground state is in some doubt; see the notes after the results.", "structure": {"cell": {"a": 10.792, "b": 8.523, "c": 5.313, "beta": 115.9}, "sites": [["Rb", "2a", 0, 0, 0], ["K", "2a", 0.3508, 0, 0.6491], ["Po", "2a", 0.6757, 0, 0.3229], ["Se", "4b", 0.0882, 0.2569, 0.5892], ["Se", "4b", 0.2634, 0.2541, 0.0608]], "relaxed_in": "r²SCAN+rVV10", "starting_structure": "a guess, made by putting other elements into another crystal's structure, with its cell estimated from like compounds, by learned potentials and a fit to DFT's volumes"}, "values": {"electron_mass_mₑ": 0.46, "electron_masses_by_direction_mₑ": {"at 22° from [101]": 0.17, "at 18° from [10−1]": 2.2, "along b": 5.8}, "electron_density_of_states_mass_mₑ": 1.6, "effective_density_of_conduction_states_at_300_K_per_cm3": 5.3e+19, "conduction_bottom_at": "near k = (1, 0.33, −0.5)", "distance_to_the_next_conduction_band_eV": 0.67, "hole_mass_mₑ": 0.56, "hole_masses_by_direction_mₑ": {"along b": 0.31, "at 7° from the normal to the ab plane": 0.67, "at 7° from a": 1.5}, "hole_density_of_states_mass_mₑ": 0.66, "effective_density_of_valence_states_at_300_K_per_cm3": 1.4e+19, "valence_top_at": "Γ", "distance_to_the_next_valence_band_eV": 0.65}, "ground_state": {"method": "r²SCAN+rVV10", "program": "dft", "energy_above_hull_meV_per_atom": 3, "magnetic_order": "none"}, "notes_on_the_results": {"notes": ["The remaining notes are on the crystal's structure and ground state.", "Spin–orbit coupling narrows the gap in r²SCAN+rVV10 little, if at all. In our tests on such compounds of Pb, Bi or Po, that gap was typically 20 to 30% narrower than HSE06's, which may itself be too wide."]}, "run_times": {"this_property": ["r²SCAN+rVV10 single point with band energies, 2 runs (7 atoms, 45 k-points): 58 s (bands at 78 k-points) and 61 s (bands at 1 k-point) on 4 vCPUs (Intel Xeon).", "r²SCAN+rVV10 single point with band energies, 4 runs (7 atoms, 45 k-points): from 24 s (bands at 264 k-points) to 55 s (bands at 320 k-points) on 16 vCPUs, summing to 2.6 min.", "BoltzTraP2, band interpolation and Boltzmann transport (7 atoms, 3 bands, 596 irreducible k-points): 6 s on 4 vCPUs (Intel Xeon).", "Together these used 49 vCPU-minutes."]}}